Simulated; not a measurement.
{"material": "Pnnm Pd₂B(110) on F-43m CuI(110)", "family": "metals on semiconductors and insulators", "design": {"substrate": "CuI", "film": "Pd2B", "fit": 1}, "method": "One abrupt interface between two stoichiometric slabs in vacuum, at 0 K, with the film strained to the substrate. Indices are on the axes of each space group's standard setting. Each crystal was relaxed beforehand in r²SCAN+rVV10 in VASP. The learned potential PET-MAD ranked its faces and endings, and with D3 chose the arrangement, and but for magnetic metals and some other magnets set the film's thinning and inner displacements and each slab's far face, which DFT holds as they are. r²SCAN+rVV10 in our DFT code (PAW, 480 eV, dipole correction) relaxed up to 6 Å on each side of the interface, and the same atoms of each slab alone, for up to three pairs of endings. The values are those of the pair with the highest work of separation less the cost of its two cuts, which is the potential's less what the bare slabs gain in DFT. Band edges are those of the unstrained bulk crystals in HSE06, plus any spin–orbit shift from r²SCAN in VASP, lined up by the atoms' potentials in each slab's middle, and followed to the interface along any field there.", "check_against_measurements": {"summary": "The barriers were compared with published measurements on 249 pairs, whatever face was measured and with a pair's two barriers related by its measured gap, and were 0.45 eV off for electrons and 0.53 for holes (root mean square), with the largest misses on wide gaps. Their differences between two substrates under one metal beat predicting none, though for electrons only narrowly without the gaps of over 5 eV, but those between two metals on one substrate didn't: they were 0.44 eV off against 0.38, though 70% of those measured at 0.2 eV or more had the right sign. The works were compared with those of 62 pairs, mostly from liquid drops on ceramics or glass and then raised by 28% (the median by which the solid metals' calculated surface energies exceed their liquids' measured surface tensions), and were 0.76 J/m² too high on average, most of all on nitrides, SiC and diamond, and their differences were worse than predicting none (1.04 against 0.54 J/m²). The dipole is unchecked. Where two metals' barriers were calculated to differ by 0.65 eV or more, the measured difference was typically a third of that, so a ranking of metals is the calculation's, and may not hold in real contacts. The 25 electron barriers that were calculated at 0.6 eV or less, with 1.5 eV or more for holes, were 0.5 eV too low on average. About a fifth of the library was added after this comparison: most of its magnets, ordered alloys and semimetals, every crystal of over 24 atoms, and those with Pr, Nd or a noble gas. Eleven electron barriers with those metals, seven of them Cr's, were then 0.77 eV off, or 0.43 without Cr on BN, which was 2.2 eV too low. Three more were stopped unfinished.", "properties": {"electron barrier": {"bar": "missed, with an error in a change of substrate of 0.63 eV, against a bar of 0.40 and 1.31 for predicting no change", "least_change_taken_as_resolved": "0.65 eV"}, "hole barrier": {"bar": "missed, with an error in a change of substrate of 0.80 eV, against a bar of 0.40 and 1.71 for predicting no change", "least_change_taken_as_resolved": "0.8 eV"}}, "failed": {"a barrier's change between two metals on one substrate": "an error of 0.44 eV, against a bar of 0.40 and 0.38 for predicting no change", "work of separation": "an error in a change of 1.04 J/m², against a bar of 0.45 and 0.54 for predicting no change"}}, "known_limit": "Against measurements of liquid metals on crystals with a gap, this method's works of separation did worse than predicting no change. They are those of ideal, clean faces, and can be many times the measured ones, above all on diamond, SiC and nitrides. Our DFT code often warns that a k-mesh, which is shifted off Γ, lacks the crystal's symmetry. For 107 bulk crystals with that warning, the HSE06 gaps were within 0.1 eV of VASP's. Its effect on the slabs is untested.", "warnings": ["Nothing tests how far the two crystals would react in time, or whether this interface could be grown. Other faces, endings or oxygen contents can give very different values."], "caution": "Some of these results are doubtful; see the notes after them.", "substrate": {"formula": "CuI", "space_group": "F-43m", "lattice_lengths_A": [5.985, 5.985, 5.985], "face": "(110)", "cells_in_the_ending": 1, "outer_planes_before_relaxing": "CuI, CuI at 2.1 Å", "on_the_relaxed_bare_face": "each element's outermost atom lies at a depth of 0.0 Å for I and 1.2 Å for Cu", "hse06_gap_eV": 2.56, "r2scan_rvv10_gap_without_spin_orbit_coupling_eV": 1.67, "spin_orbit_coupling_included": true, "bare_ionisation_energy_eV": 5.43, "bare_electron_affinity_eV": 2.88}, "film": {"formula": "Pd2B", "space_group": "Pnnm", "lattice_lengths_A": [4.702, 5.133, 3.137], "face": "(110)", "cells_in_the_ending": 1, "outer_planes_before_relaxing": "Pd, Pd at 1.1 Å, B₂ at 1.4 Å, Pd at 1.7 Å", "on_the_relaxed_bare_face": "each element's outermost atom lies at a depth of 0.0 Å for Pd and 1.3 Å for B", "note": "The lattice lengths are the unstrained crystal's, and the bare levels the strained film's.", "bare_work_function_eV": 4.4}, "fit": "6 cells of Pd₂B(110) on 5 of CuI(110), with [001] along [001], in 126.6 Å² and 234 atoms; the film is strained by +1.3% and −4.6% in the plane and +2.0% along its normal", "values": {"electron_barrier_eV": 1.97, "hole_barrier_eV": 0.58, "work_of_separation_J_per_m2": 1.13, "shortest_distance_across_A": 2.03, "interface_dipole_eV": -0.45}, "standard_errors": {"electron_barrier_eV": 0.2, "hole_barrier_eV": 0.2, "interface_dipole_eV": 0.2}, "definitions": {"electron_barrier_eV": "The substrate's conduction edge less the Fermi level.", "hole_barrier_eV": "The Fermi level less the substrate's valence edge.", "work_of_separation_J_per_m2": "The energy to part the interface into two relaxed slabs, with the film still strained.", "shortest_distance_across_A": "The shortest distance between an atom of the substrate and one of the film.", "interface_dipole_eV": "How far joining raises the film's levels against the substrate's, from where a common vacuum level puts them.", "standard_errors": "Rough allowances for tied endings, a field in a slab, charge in r²SCAN's bands or a semimetal's gap on the k-mesh. They aren't statistical, and leave out the method's own error."}, "search": ["the learned potential PET-MAD, with D3's dispersion, relaxed 32 placings, and has a work of separation of 1.15 J/m² for this one", "CuI ends, before relaxing and in one cell of its face, in CuI, CuI at 2.1 Å", "Pd₂B ends, before relaxing and in one cell of its face, in Pd, Pd at 1.1 Å, B₂ at 1.4 Å, Pd at 1.7 Å"], "other_endings": [], "bonding": "shortest distance across 2.03 Å (B–Cu, the film's atom first); contacts within 1.17 times their covalent radii and 0.7 Å of both atoms' shortest: B–Cu 3.2 per nm² at 2.03–2.06 Å, Pd–Cu 7.9 per nm² at 2.55–2.82 Å, Pd–I 5.5 per nm² at 2.73–3.01 Å", "structure": {"cell_A": [[0.0, 5.985, 0.0], [-21.161, 0.0, 0.0], [0.0, 0.0, 46.08]], "symbols": "Cu I Cu I Cu I Cu I Cu I Cu I Cu I Cu I Cu I Cu I Cu I Cu I Cu I Cu I Cu I Cu I Cu I Cu I Cu I Cu I Cu I Cu I Cu I Cu I Cu I Cu I Cu I Cu I Cu I Cu I Cu I Cu I Cu I Cu I Cu I Cu I Cu I Cu I Cu I Cu I Cu I Cu I Cu I Cu I Cu I Pd Pd B B Pd Pd Pd Pd B B Pd Pd Pd Pd B B Pd Pd Pd Pd B B Pd Pd Pd Pd B B Pd Pd Pd Pd B B Pd Pd Pd Pd B B Pd Pd Pd Pd B B Pd Pd Pd Pd B B Pd Pd Pd Pd B B Pd Pd Pd Pd B B Pd Pd Pd Pd B B Pd Pd Pd Pd B B Pd Pd Pd Pd B B Pd Pd Pd Pd B B Pd Pd Pd Pd B B Pd Pd Pd Pd B B Pd Pd Pd Pd B B Pd Pd Pd Pd B B Pd Pd Pd Pd B B Pd Pd Pd Pd B B Pd Pd Pd Pd B B Pd Pd Pd Pd B B Pd Pd Pd Pd B B Pd Pd", "substrate_atoms": 90, "positions_from_the_learned_potential_A": [[-16.95, 0.67, 8.17], [-14.83, 1.43, 6.98], [-14.79, 2.72, 9.16], [-16.92, 4.35, 9.3], [-16.92, 5.94, 11.3], [-14.81, 1.45, 11.42], [-14.81, 2.99, 13.49], [-16.93, 4.49, 13.49], [-16.93, 0.0, 15.61], [-14.81, 1.5, 15.61], [-14.81, 2.99, 17.72], [-16.93, 4.49, 17.72], [-16.95, 5.91, 19.92], [-14.81, 1.41, 19.75], [-14.84, 3.19, 21.58], [-16.95, 4.52, 22.08], [-15.87, 5.69, 25.35], [-14.74, 1.44, 23.74], [-12.71, 0.67, 8.17], [-10.6, 1.43, 6.98], [-10.56, 2.72, 9.16], [-12.68, 4.35, 9.3], [-12.69, 5.94, 11.3], [-10.58, 1.45, 11.42], [-10.58, 2.99, 13.49], [-12.7, 4.49, 13.49], [-12.7, 0.0, 15.61], [-10.58, 1.5, 15.61], [-10.58, 2.99, 17.72], [-12.7, 4.49, 17.72], [-12.67, 5.89, 19.92], [-10.59, 1.47, 19.81], [-10.58, 2.97, 21.93], [-12.69, 4.46, 22.04], [-15.83, 3.11, 25.39], [-10.67, 1.28, 23.91], [-8.48, 0.67, 8.17], [-6.36, 1.43, 6.98], [-6.33, 2.72, 9.16], [-8.45, 4.35, 9.3], [-8.46, 5.94, 11.3], [-6.34, 1.45, 11.42], [-6.35, 2.99, 13.49], [-8.46, 4.49, 13.49], [-8.46, 0.0, 15.61], [-6.35, 1.5, 15.61], [-6.35, 2.99, 17.72], [-8.46, 4.49, 17.72], [-8.49, 5.93, 19.9], [-6.35, 1.45, 19.77], [-6.37, 3.2, 21.66], [-8.52, 4.48, 22.0], [-8.63, 0.49, 25.33], [-6.52, 1.38, 23.63], [-4.25, 0.67, 8.17], [-2.13, 1.43, 6.98], [-2.09, 2.72, 9.16], [-4.22, 4.35, 9.3], [-4.23, 5.94, 11.3], [-2.11, 1.45, 11.42], [-2.12, 2.99, 13.49], [-4.23, 4.49, 13.49], [-4.23, 0.0, 15.61], [-2.12, 1.5, 15.61], [-2.12, 2.99, 17.72], [-4.23, 4.49, 17.72], [-4.23, 5.92, 19.91], [-2.12, 1.45, 19.77], [-2.08, 3.15, 21.67], [-4.22, 4.53, 22.08], [-4.0, 5.93, 24.51], [-2.12, 1.58, 23.8], [-0.02, 0.67, 8.17], [-19.06, 1.43, 6.98], [-19.02, 2.72, 9.16], [-21.15, 4.35, 9.3], [-21.15, 5.94, 11.3], [-19.04, 1.45, 11.42], [-19.04, 2.99, 13.49], [0.0, 4.49, 13.49], [0.0, 0.0, 15.61], [-19.04, 1.5, 15.61], [-19.04, 2.99, 17.72], [0.0, 4.49, 17.72], [-21.14, 5.93, 19.91], [-19.04, 1.48, 19.82], [-19.08, 3.09, 21.85], [-0.01, 4.55, 22.06], [-1.62, 5.65, 25.39], [-18.94, 1.44, 23.88], [-2.9, 2.94, 39.1], [-5.25, 4.44, 38.14], [-6.64, 2.94, 37.86], [-3.1, 4.44, 37.77], [-8.0, 4.44, 37.49], [-3.36, 2.94, 36.31], [-6.14, 2.95, 35.7], [-8.49, 4.44, 34.63], [-2.84, 2.94, 34.25], [-6.37, 4.45, 34.27], [-4.26, 4.44, 33.92], [-6.61, 2.96, 32.83], [-2.31, 2.94, 32.18], [-4.69, 4.44, 31.13], [-6.1, 2.96, 30.75], [-2.57, 4.43, 30.75], [-7.52, 4.44, 30.35], [-2.83, 2.95, 29.3], [-5.57, 2.95, 28.7], [-8.03, 4.45, 27.49], [-9.4, 2.97, 27.23], [-5.86, 4.41, 27.24], [-3.71, 4.42, 26.8], [-6.06, 2.92, 25.87], [-17.01, 2.94, 39.1], [-19.35, 4.44, 38.14], [-20.75, 2.94, 37.86], [-17.21, 4.44, 37.77], [-0.95, 4.44, 37.49], [-17.47, 2.94, 36.31], [-20.25, 2.95, 35.7], [-1.43, 4.44, 34.63], [-16.95, 2.94, 34.25], [-20.48, 4.45, 34.27], [-18.36, 4.44, 33.92], [-20.72, 2.96, 32.83], [-16.42, 2.94, 32.18], [-18.81, 4.44, 31.14], [-20.2, 2.95, 30.74], [-16.68, 4.44, 30.76], [-0.46, 4.44, 30.35], [-16.98, 2.95, 29.35], [-19.69, 2.94, 28.66], [-0.92, 4.38, 27.51], [-2.33, 2.93, 27.17], [-19.95, 4.42, 27.18], [-17.82, 4.43, 26.75], [-20.24, 2.91, 25.84], [-9.96, 2.94, 39.1], [-12.3, 4.44, 38.14], [-13.7, 2.94, 37.86], [-10.15, 4.44, 37.77], [-15.06, 4.44, 37.49], [-10.42, 2.94, 36.31], [-13.19, 2.95, 35.7], [-15.54, 4.44, 34.63], [-9.9, 2.94, 34.25], [-13.42, 4.45, 34.27], [-11.31, 4.44, 33.92], [-13.66, 2.96, 32.83], [-9.37, 2.94, 32.18], [-11.75, 4.45, 31.12], [-13.15, 2.96, 30.74], [-9.63, 4.45, 30.74], [-14.56, 4.45, 30.37], [-9.92, 2.95, 29.33], [-12.66, 2.96, 28.66], [-15.05, 4.44, 27.62], [-16.48, 2.94, 27.28], [-12.91, 4.45, 27.19], [-10.77, 4.46, 26.86], [-13.18, 2.97, 25.82], [-2.9, 5.94, 39.1], [-5.25, 1.45, 38.14], [-6.64, 5.93, 37.86], [-3.1, 1.45, 37.77], [-8.0, 1.45, 37.49], [-3.36, 5.94, 36.31], [-6.14, 5.95, 35.7], [-8.49, 1.45, 34.63], [-2.84, 5.94, 34.25], [-6.37, 1.46, 34.27], [-4.26, 1.45, 33.92], [-6.61, 5.95, 32.83], [-2.31, 5.94, 32.18], [-4.69, 1.45, 31.13], [-6.09, 5.93, 30.75], [-2.58, 1.46, 30.74], [-7.51, 1.45, 30.44], [-2.85, 5.92, 29.34], [-5.6, 5.93, 28.69], [-8.01, 1.5, 27.69], [-9.38, 5.97, 27.2], [-5.89, 1.47, 27.29], [-3.72, 1.43, 26.87], [-6.13, 5.94, 25.94], [-17.01, 5.94, 39.1], [-19.35, 1.45, 38.14], [-20.75, 5.93, 37.86], [-17.21, 1.45, 37.77], [-0.95, 1.45, 37.49], [-17.47, 5.94, 36.31], [-20.25, 5.95, 35.7], [-1.43, 1.45, 34.63], [-16.95, 5.94, 34.25], [-20.48, 1.46, 34.27], [-18.36, 1.45, 33.92], [-20.72, 5.95, 32.83], [-16.42, 5.94, 32.18], [-18.81, 1.45, 31.12], [-20.21, 5.93, 30.73], [-16.69, 1.45, 30.76], [-0.45, 1.45, 30.41], [-16.97, 5.93, 29.34], [-19.7, 5.91, 28.66], [-0.98, 1.44, 27.62], [-2.34, 5.9, 27.27], [-20.04, 1.44, 27.26], [-17.85, 1.44, 26.86], [-20.21, 5.94, 25.85], [-9.96, 5.94, 39.1], [-12.3, 1.45, 38.14], [-13.7, 5.93, 37.86], [-10.15, 1.45, 37.77], [-15.06, 1.45, 37.49], [-10.42, 5.94, 36.31], [-13.19, 5.95, 35.7], [-15.54, 1.45, 34.63], [-9.9, 5.94, 34.25], [-13.42, 1.46, 34.27], [-11.31, 1.45, 33.92], [-13.66, 5.95, 32.83], [-9.37, 5.94, 32.18], [-11.75, 1.46, 31.13], [-13.15, 5.95, 30.73], [-9.64, 1.45, 30.75], [-14.56, 1.46, 30.41], [-9.91, 5.95, 29.31], [-12.66, 5.96, 28.65], [-15.08, 1.44, 27.64], [-16.47, 5.93, 27.26], [-12.96, 1.47, 27.22], [-10.79, 1.49, 26.82], [-13.23, 5.95, 25.85]], "relaxed_positions_A": [[-16.95, 0.67, 8.17], [-14.83, 1.43, 6.98], [-14.79, 2.72, 9.16], [-16.92, 4.35, 9.3], [-16.92, 5.94, 11.3], [-14.81, 1.45, 11.42], [-14.81, 2.99, 13.49], [-16.93, 4.49, 13.49], [-16.93, 0.0, 15.61], [-14.81, 1.5, 15.61], [-14.81, 2.99, 17.72], [-16.93, 4.49, 17.72], [-16.96, 5.92, 19.91], [-14.81, 1.4, 19.75], [-14.84, 3.2, 21.54], [-16.94, 4.51, 22.06], [-15.82, 5.73, 25.39], [-14.71, 1.47, 23.76], [-12.71, 0.67, 8.17], [-10.6, 1.43, 6.98], [-10.56, 2.72, 9.16], [-12.68, 4.35, 9.3], [-12.69, 5.94, 11.3], [-10.58, 1.45, 11.42], [-10.58, 2.99, 13.49], [-12.7, 4.49, 13.49], [-12.7, 0.0, 15.61], [-10.58, 1.5, 15.61], [-10.58, 2.99, 17.72], [-12.7, 4.49, 17.72], [-12.67, 5.89, 19.93], [-10.6, 1.47, 19.82], [-10.58, 2.96, 21.93], [-12.69, 4.45, 22.06], [-15.82, 3.08, 25.43], [-10.67, 1.26, 23.91], [-8.48, 0.67, 8.17], [-6.36, 1.43, 6.98], [-6.33, 2.72, 9.16], [-8.45, 4.35, 9.3], [-8.46, 5.94, 11.3], [-6.34, 1.45, 11.42], [-6.35, 2.99, 13.49], [-8.46, 4.49, 13.49], [-8.46, 0.0, 15.61], [-6.35, 1.5, 15.61], [-6.35, 2.99, 17.72], [-8.46, 4.49, 17.72], [-8.5, 5.93, 19.89], [-6.36, 1.45, 19.77], [-6.37, 3.22, 21.63], [-8.53, 4.49, 22.01], [-8.64, 0.49, 25.34], [-6.57, 1.41, 23.66], [-4.25, 0.67, 8.17], [-2.13, 1.43, 6.98], [-2.09, 2.72, 9.16], [-4.22, 4.35, 9.3], [-4.23, 5.94, 11.3], [-2.11, 1.45, 11.42], [-2.12, 2.99, 13.49], [-4.23, 4.49, 13.49], [-4.23, 0.0, 15.61], [-2.12, 1.5, 15.61], [-2.12, 2.99, 17.72], [-4.23, 4.49, 17.72], [-4.24, 5.94, 19.9], [-2.12, 1.45, 19.76], [-2.1, 3.16, 21.64], [-4.23, 4.56, 22.08], [-3.96, 5.93, 24.53], [-2.16, 1.69, 23.83], [-0.02, 0.67, 8.17], [-19.06, 1.43, 6.98], [-19.02, 2.72, 9.16], [-21.15, 4.35, 9.3], [-21.15, 5.94, 11.3], [-19.04, 1.45, 11.42], [-19.04, 2.99, 13.49], [0.0, 4.49, 13.49], [0.0, 0.0, 15.61], [-19.04, 1.5, 15.61], [-19.04, 2.99, 17.72], [0.0, 4.49, 17.72], [-21.15, 5.94, 19.89], [-19.04, 1.48, 19.8], [-19.11, 3.12, 21.79], [-0.03, 4.58, 22.06], [-1.59, 5.76, 25.4], [-18.95, 1.45, 23.8], [-2.96, 2.94, 39.12], [-5.3, 4.43, 38.16], [-6.7, 2.94, 37.88], [-3.16, 4.43, 37.79], [-8.06, 4.43, 37.51], [-3.42, 2.94, 36.33], [-6.2, 2.95, 35.72], [-8.55, 4.44, 34.65], [-2.9, 2.94, 34.27], [-6.43, 4.45, 34.29], [-4.31, 4.43, 33.94], [-6.67, 2.95, 32.85], [-2.37, 2.94, 32.2], [-4.73, 4.44, 31.14], [-6.14, 2.96, 30.78], [-2.61, 4.43, 30.76], [-7.56, 4.44, 30.37], [-2.82, 2.93, 29.31], [-5.61, 2.96, 28.72], [-7.97, 4.44, 27.48], [-9.36, 2.97, 27.26], [-5.79, 4.43, 27.24], [-3.69, 4.42, 26.8], [-5.97, 2.92, 25.88], [-17.07, 2.94, 39.12], [-19.41, 4.43, 38.16], [-20.81, 2.94, 37.88], [-17.27, 4.43, 37.79], [-1.01, 4.43, 37.51], [-17.53, 2.94, 36.33], [-20.31, 2.95, 35.72], [-1.49, 4.44, 34.65], [-17.01, 2.94, 34.27], [-20.54, 4.45, 34.29], [-18.42, 4.43, 33.94], [-20.77, 2.95, 32.85], [-16.48, 2.94, 32.2], [-18.85, 4.44, 31.15], [-20.26, 2.95, 30.77], [-16.72, 4.44, 30.78], [-0.5, 4.44, 30.36], [-17.01, 2.95, 29.36], [-19.77, 2.94, 28.69], [-0.89, 4.36, 27.44], [-2.32, 2.92, 27.24], [-19.9, 4.42, 27.2], [-17.79, 4.44, 26.8], [-20.06, 2.9, 25.84], [-10.02, 2.94, 39.12], [-12.36, 4.43, 38.16], [-13.75, 2.94, 37.88], [-10.21, 4.43, 37.79], [-15.12, 4.43, 37.51], [-10.47, 2.94, 36.33], [-13.25, 2.95, 35.72], [-15.6, 4.44, 34.65], [-9.95, 2.94, 34.27], [-13.48, 4.45, 34.29], [-11.37, 4.43, 33.94], [-13.72, 2.95, 32.85], [-9.42, 2.94, 32.2], [-11.78, 4.44, 31.11], [-13.2, 2.95, 30.76], [-9.66, 4.45, 30.75], [-14.62, 4.44, 30.37], [-9.89, 2.95, 29.33], [-12.68, 2.96, 28.68], [-15.01, 4.45, 27.56], [-16.45, 2.95, 27.35], [-12.87, 4.45, 27.2], [-10.75, 4.46, 26.93], [-13.13, 2.94, 25.84], [-2.96, 5.93, 39.12], [-5.3, 1.44, 38.16], [-6.7, 5.93, 37.88], [-3.16, 1.44, 37.79], [-8.06, 1.44, 37.51], [-3.42, 5.93, 36.33], [-6.2, 5.94, 35.72], [-8.55, 1.44, 34.65], [-2.9, 5.93, 34.27], [-6.43, 1.46, 34.29], [-4.31, 1.44, 33.94], [-6.67, 5.95, 32.85], [-2.37, 5.93, 32.2], [-4.73, 1.45, 31.12], [-6.14, 5.93, 30.77], [-2.62, 1.44, 30.77], [-7.55, 1.45, 30.47], [-2.85, 5.92, 29.34], [-5.62, 5.92, 28.72], [-7.98, 1.49, 27.69], [-9.34, 5.96, 27.21], [-5.85, 1.46, 27.31], [-3.69, 1.4, 26.92], [-6.09, 5.95, 25.93], [-17.07, 5.93, 39.12], [-19.41, 1.44, 38.16], [-20.81, 5.93, 37.88], [-17.27, 1.44, 37.79], [-1.01, 1.44, 37.51], [-17.53, 5.93, 36.33], [-20.31, 5.94, 35.72], [-1.49, 1.44, 34.65], [-17.01, 5.93, 34.27], [-20.54, 1.46, 34.29], [-18.42, 1.44, 33.94], [-20.77, 5.95, 32.85], [-16.48, 5.93, 32.2], [-18.85, 1.44, 31.12], [-20.26, 5.93, 30.76], [-16.73, 1.44, 30.79], [-0.51, 1.45, 30.45], [-16.99, 5.93, 29.35], [-19.73, 5.91, 28.68], [-0.93, 1.42, 27.6], [-2.31, 5.88, 27.3], [-19.98, 1.43, 27.27], [-17.81, 1.44, 26.93], [-20.11, 5.95, 25.85], [-10.02, 5.93, 39.12], [-12.36, 1.44, 38.16], [-13.75, 5.93, 37.88], [-10.21, 1.44, 37.79], [-15.12, 1.44, 37.51], [-10.47, 5.93, 36.33], [-13.25, 5.94, 35.72], [-15.6, 1.44, 34.65], [-9.95, 5.93, 34.27], [-13.48, 1.46, 34.29], [-11.37, 1.44, 33.94], [-13.72, 5.95, 32.85], [-9.42, 5.93, 32.2], [-11.8, 1.45, 31.13], [-13.2, 5.94, 30.76], [-9.68, 1.44, 30.76], [-14.62, 1.45, 30.43], [-9.91, 5.95, 29.31], [-12.68, 5.94, 28.67], [-15.03, 1.45, 27.63], [-16.45, 5.93, 27.32], [-12.9, 1.46, 27.24], [-10.76, 1.49, 26.86], [-13.11, 5.96, 25.83]], "largest_force_eV_per_A": 0.022}, "notes_on_the_results": {"warnings": ["The Fermi level has reached r²SCAN's own valence band, whose carriers hold it back, so the barriers are less sure. The edges are read just behind the relaxed atoms.", "The joined cell has rearranged, moving an atom of Cu in CuI by 4.5 Å, and another search could end elsewhere.", "The crystals have begun to react or mix, and the values include that. These atoms have lost at least half of their shortest bonds to their own crystal, and are bonded to the other: 3 Cu of CuI (from I to B) and 1 I of CuI (from Cu to Pd).", "Alone, the slab of CuI has rearranged, moving an atom of Cu by 1.3 Å. Its bare levels are that slab's, and the work is measured against it."]}, "run_times": ["structure search with the learned potential PET-MAD and D3 (234 atoms): 631 s on 16 vCPUs (AMD EPYC).", "r²SCAN+rVV10 potentials and edges of a bulk crystal in our DFT code (2 atoms): 13 s on 16 vCPUs (Intel Xeon).", "HSE06 band edges of a bulk crystal in our DFT code (2 atoms): 7 s on 16 vCPUs (AMD EPYC).", "r²SCAN+rVV10 relaxation of a slab in our DFT code (234 atoms): 1,048 s on 60 vCPUs (AMD EPYC).", "r²SCAN+rVV10 single point of a slab in our DFT code (234 atoms): 356 s on 60 vCPUs (AMD EPYC).", "r²SCAN+rVV10 relaxation of a slab in our DFT code, 2 runs (90 to 144 atoms): 166 to 264 s each on 16 vCPUs (AMD EPYC, Intel Xeon).", "r²SCAN+rVV10 single point of a slab in our DFT code, 2 runs (90 to 144 atoms): 133 to 187 s each on 16 vCPUs (AMD EPYC)."]}